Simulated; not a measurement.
{"formula": "Nb3S", "space_group": "I-42m", "property": "plasma frequency and Fermi velocity", "method": {"name": "r²SCAN", "program": "The DFT code and BoltzTraP2 26.3.1", "known_error": "In our tests on 28 metals, its plasma frequencies missed the measured ones by 13% in the median and were mostly too high, most of all in the magnets Fe and FeSn, at 1.7 and 2.6 times the measured."}, "notes": ["BoltzTraP2 interpolated the bands from 560 irreducible k-points. The sums over the Fermi surface are at 300 K, without spin–orbit coupling. The plasma frequency is Drude's, unscreened. All electrons are taken to have one mean free path λ, which isn't calculated. Correlations that make electrons heavier are left out."], "structure": {"cell": {"a": 10.343, "c": 4.869}, "sites": [["Nb", "8f", 0.3584, 0, 0], ["Nb", "8i", 0.0932, 0.0932, 0.2401], ["Nb", "8i", 0.1996, 0.1996, 0.7167], ["S", "8g", 0.2894, 0, 0.5]], "relaxed_in": "r²SCAN", "starting_structure": "a guess, made by putting other elements into another crystal's structure, and relaxing or resizing it with learned potentials"}, "values": {"plasma_frequency_eV": 2.18, "rms_fermi_velocity_1e5_m_per_s": 2.41, "resistivity_times_mean_free_path_1e-16_ohm_m2": 27.1, "lowest_plasma_frequency_eV": 1.83, "highest_plasma_frequency_eV": 2.75, "resistivity_times_mean_free_path_along_best_axis_1e-16_ohm_m2": 19.0, "resistivity_times_mean_free_path_along_worst_axis_1e-16_ohm_m2": 34.5}, "ground_state": {"method": "r²SCAN", "program": "dft", "energy_above_hull_meV_per_atom": 49, "magnetic_order": "none"}, "notes_on_the_results": {"notes": ["The plasma frequency is 1.83 eV in the ab plane and 2.75 along c, with a root mean square of 2.18. On their own k-mesh, these sums have 0.51 states per eV and atom at the Fermi level.", "The resistivity times λ is 34.5 × 10⁻¹⁶ Ω m² in the ab plane and 19.0 along c, with a harmonic mean of 27.1."]}, "run_times": {"this_property": ["r²SCAN single point with band energies, 7 runs (16 atoms, 160 k-points): from 13 s (bands at 42 k-points) to 63 s (bands at 560 k-points) on 16 vCPUs (AMD EPYC), summing to 4.5 min.", "BoltzTraP2, band interpolation and Boltzmann transport, 4 runs (16 atoms, 7 bands): from 3 s (42 irreducible k-points) to 5 s (560 irreducible k-points) on 4 vCPUs (AMD EPYC), summing to 15 s.", "Together these used 72 vCPU-minutes."]}}